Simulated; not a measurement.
{"material": "amorphous Si₅₉Sc₂₄Ta₁₂Sr₅ oxynitride with 8% N", "family": "silicate, aluminate and oxynitride glasses", "design": {"Al": 0, "Mg": 0, "Sr": 5, "La": 0, "Y": 0, "Sc": 24, "Ta": 12, "Ti": 0, "nitrogen": 8}, "nominal_atomic_percent": {"Si": 20.94, "Sc": 8.52, "Ta": 4.26, "Sr": 1.77, "O": 59.34, "N": 5.16}, "method": "One small cell of this glass, which a learned potential quenched from the melt. r²SCAN in the DFT code relaxed the atoms without spin, in a cell whose volume the potential had set, and HSE06 was run on the result. A gap lies between a cell's highest filled and lowest empty levels at Γ, so tail and defect states count. The formation energy is from the elements' crystals and O₂ and N₂ molecules, with no correction. The quench is many orders of magnitude faster than any real melt's, and the glass has no hydrogen or pores, so a deposited film may be denser or lighter. This composition may crystallise, unmix or lose nitrogen when it is really melted.", "check_against_measurements": "None of these values has been checked against measurements.", "atoms_in_the_cell": {"N": 4, "O": 48, "Sc": 7, "Si": 17, "Sr": 2, "Ta": 3}, "shows_crystalline_order": false, "formation_energy_ev_per_atom": -2.96, "r2scan_gap_ev": 2.849, "hse06_gap_ev": 3.906, "relaxation": {"converged": true, "steps": 11, "energy_change_ev": -0.184, "largest_force_left_ev_per_angstrom": 0.037}, "structure_from_the_learned_potential": {"cubic_cell_side_angstrom": 10.46, "positions_angstrom": {"N": [[8.196, 1.601, 3.39], [3.559, 7.913, 1.765], [6.477, 8.875, 4.111], [5.104, 2.231, 0.719]], "O": [[6.4, 3.442, 4.252], [9.207, 8.723, 10.243], [0.598, 9.257, 5.774], [1.54, 6.797, 6.838], [4.561, 1.49, 8.282], [3.399, 6.819, 9.726], [4.136, 3.472, 5.78], [4.599, 9.473, 5.85], [10.33, 1.205, 6.344], [1.035, 3.981, 2.992], [9.797, 0.678, 9.327], [6.996, 2.97, 8.903], [9.402, 10.302, 1.606], [1.138, 7.028, 0.646], [0.241, 0.691, 3.842], [5.902, 5.937, 10.181], [7.55, 7.412, 2.13], [2.21, 9.206, 10.171], [0.307, 6.097, 8.915], [4.086, 4.55, 8.658], [1.106, 8.592, 2.896], [2.847, 9.236, 7.658], [9.224, 6.088, 0.552], [3.491, 9.88, 3.455], [9.351, 3.919, 7.919], [9.175, 8.414, 3.831], [0.39, 5.298, 5.191], [7.747, 2.523, 6.454], [10.316, 2.156, 1.632], [1.403, 3.788, 7.425], [4.859, 10.178, 9.953], [7.382, 0.372, 10.427], [9.155, 6.72, 6.808], [7.13, 5.078, 7.082], [7.222, 10.144, 6.428], [4.089, 3.324, 3.095], [0.729, 4.277, 0.327], [8.989, 4.046, 3.975], [2.424, 0.7, 5.469], [10.247, 6.287, 2.995], [2.006, 1.416, 8.621], [2.455, 2.544, 1.264], [3.881, 4.697, 0.848], [6.427, 7.626, 6.625], [7.619, 6.421, 4.694], [2.691, 7.63, 4.542], [7.45, 3.953, 1.882], [4.913, 1.293, 4.576]], "Sc": [[9.798, 7.995, 1.762], [0.143, 2.127, 8.144], [7.335, 5.697, 1.014], [3.268, 7.708, 6.452], [0.454, 7.575, 4.622], [8.3, 1.014, 5.458], [3.409, 3.117, 7.568]], "Si": [[10.333, 4.863, 3.708], [3.845, 0.138, 4.86], [9.621, 1.098, 2.661], [1.041, 3.232, 1.551], [0.819, 0.328, 5.327], [0.237, 5.79, 0.023], [3.959, 3.194, 1.485], [4.369, 5.48, 9.946], [2.655, 7.743, 0.399], [7.668, 7.785, 3.736], [7.59, 6.46, 6.34], [7.713, 3.245, 3.306], [7.735, 3.635, 7.592], [2.718, 8.437, 3.087], [6.258, 9.058, 5.743], [4.874, 2.955, 4.458], [8.944, 10.309, 10.433]], "Sr": [[0.179, 8.589, 8.217], [5.588, 9.455, 1.807]], "Ta": [[5.933, 1.528, 9.731], [0.304, 5.313, 7.147], [3.208, 10.44, 8.999]]}}, "structure_relaxed_by_dft": {"cubic_cell_side_angstrom": 10.46, "positions_angstrom": {"N": [[8.171, 1.611, 3.38], [3.575, 7.938, 1.762], [6.433, 8.775, 4.078], [5.109, 2.244, 0.67]], "O": [[6.417, 3.462, 4.292], [9.211, 8.756, 10.25], [0.588, 9.247, 5.788], [1.507, 6.825, 6.812], [4.51, 1.499, 8.256], [3.411, 6.834, 9.731], [4.136, 3.531, 5.775], [4.599, 9.472, 5.85], [10.352, 1.193, 6.397], [1.071, 3.997, 3.022], [9.75, 0.745, 9.368], [6.963, 2.965, 8.862], [9.398, 10.308, 1.624], [1.164, 7.033, 0.666], [0.162, 0.679, 3.909], [5.909, 5.945, 10.165], [7.605, 7.372, 2.124], [2.216, 9.218, 10.159], [0.405, 6.056, 8.924], [4.089, 4.578, 8.641], [1.125, 8.613, 2.906], [2.842, 9.245, 7.639], [9.269, 6.087, 0.522], [3.506, 9.916, 3.453], [9.327, 3.926, 7.877], [9.167, 8.424, 3.825], [0.353, 5.281, 5.216], [7.76, 2.488, 6.443], [10.341, 2.157, 1.668], [1.374, 3.794, 7.431], [4.835, 10.174, 9.904], [7.364, 0.374, 10.448], [9.101, 6.661, 6.898], [7.067, 5.025, 7.024], [7.239, 10.1, 6.358], [4.151, 3.335, 3.076], [0.773, 4.274, 0.374], [8.993, 4.048, 3.901], [2.424, 0.691, 5.477], [10.282, 6.293, 3.008], [1.987, 1.435, 8.653], [2.486, 2.528, 1.293], [3.886, 4.703, 0.833], [6.402, 7.598, 6.616], [7.676, 6.407, 4.715], [2.728, 7.653, 4.539], [7.366, 3.971, 1.884], [4.905, 1.327, 4.621]], "Sc": [[9.792, 7.971, 1.769], [0.147, 2.12, 8.182], [7.362, 5.677, 0.978], [3.219, 7.705, 6.448], [0.461, 7.582, 4.6], [8.319, 1.002, 5.442], [3.408, 3.147, 7.559]], "Si": [[10.344, 4.861, 3.714], [3.855, 0.149, 4.872], [9.607, 1.103, 2.677], [1.076, 3.23, 1.6], [0.822, 0.318, 5.36], [0.294, 5.78, 0.04], [3.98, 3.212, 1.474], [4.382, 5.494, 9.938], [2.667, 7.76, 0.4], [7.676, 7.741, 3.731], [7.559, 6.42, 6.345], [7.689, 3.251, 3.289], [7.707, 3.619, 7.562], [2.745, 8.475, 3.083], [6.246, 9.02, 5.703], [4.889, 2.982, 4.473], [8.923, 10.333, 0.002]], "Sr": [[0.114, 8.577, 8.224], [5.646, 9.453, 1.781]], "Ta": [[5.908, 1.512, 9.689], [0.279, 5.306, 7.16], [3.194, 10.448, 8.982]]}}, "run_times": ["a learned potential's quench at 7 K/ps in LAMMPS, 4 melts to a run, 4 runs (400 atoms): 2,706 to 3,769 s each on 4 vCPUs (AMD EPYC, Intel Xeon).", "a learned potential's quench of 6 small cells in LAMMPS (81 atoms): 255 s on 4 vCPUs (AMD EPYC).", "r²SCAN relaxation, 6 runs (77 to 82 atoms): 57 to 88 s each on 16 vCPUs (Intel Xeon).", "r²SCAN single point, 6 runs (77 to 82 atoms): 6 to 17 s each on 16 vCPUs (AMD EPYC, Intel Xeon).", "HSE06 single point, 6 runs (77 to 82 atoms): 25 to 49 s each on 16 vCPUs (Intel Xeon)."]}